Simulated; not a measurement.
{"formula": "Ca(AsF6)2", "space_group": "I-42d", "property": "Raman spectrum", "method": {"name": "harmonic modes at Γ, from force constants, Born charges and Raman tensors by perturbation theory in r²SCAN, with Placzek's formula for a powder's areas at 532 nm and 300 K, off resonance", "program": "The DFT code, with our own scripts for the modes, their symmetries and their areas", "known_error": "In our tests on 40 insulators, half of 110 measured Raman lines were met within 1.4%, and nine in ten within 7%; the line of largest area was the one that is measured strongest in 8 of 10 crystals (whose spectra we took from memory), and no efficiency was set against a measured one."}, "notes": ["Strongest means of largest area. Widths aren't calculated, and a narrow line may stand taller.", "Only a few kinds of bond are examined in naming a mode's motion, so it may also stretch others.", "Stability away from Γ wasn't calculated.", "The remaining notes are on the crystal's structure and ground state.", "The gap of a halide in r²SCAN is typically 25 to 35% too narrow, by our tests."], "caution": "Some of these results are doubtful; see the notes after them.", "structure": {"cell": {"a": 7.779, "c": 15.618}, "sites": [["Ca", "4a", 0, 0, 0], ["As", "8c", 0, 0, 0.2197], ["F", "16e", 0.0413, 0.1459, 0.8643], ["F", "16e", 0.0454, 0.1538, 0.7069], ["F", "16e", 0.063, 0.2186, 0.2165]], "relaxed_in": "r²SCAN", "starting_structure": "a guess, made by putting other elements into another crystal's structure, and relaxing or resizing it with learned potentials"}, "values": {"lines_allowed_by_symmetry": 54, "strongest_line_cm-1": 658, "strongest_line_percent_of_area": 46, "strongest_line_efficiency_1e-9_per_cm_per_sr": 38, "total_efficiency_1e-9_per_cm_per_sr": 82, "lines": [{"frequency_cm-1": 29, "symmetry": "E", "area_percent_of_strongest": null, "kinetic_energy_and_motion": "F 65%, As 34%; shifts AsF₆ groups"}, {"frequency_cm-1": 38, "symmetry": "E", "area_percent_of_strongest": null, "kinetic_energy_and_motion": "F 60%, As 35%; shifts AsF₆ groups"}, {"frequency_cm-1": 58, "symmetry": "E", "area_percent_of_strongest": 5, "kinetic_energy_and_motion": "F 55%, As 33%; shifts AsF₆ groups"}, {"frequency_cm-1": 66, "symmetry": "B1", "area_percent_of_strongest": "<1", "kinetic_energy_and_motion": "F 91%; turns AsF₆ groups"}, {"frequency_cm-1": 78, "symmetry": "A1", "area_percent_of_strongest": 5, "kinetic_energy_and_motion": "F 98%; turns AsF₆ groups"}, {"frequency_cm-1": 83, "symmetry": "E", "area_percent_of_strongest": "<1", "kinetic_energy_and_motion": "F 94%; turns AsF₆ groups"}, {"frequency_cm-1": 89, "symmetry": "B2", "area_percent_of_strongest": "<1", "kinetic_energy_and_motion": "F 99%; turns AsF₆ groups"}, {"frequency_cm-1": 91, "symmetry": "B1", "area_percent_of_strongest": "<1", "kinetic_energy_and_motion": "F 59%, As 35%; shifts AsF₆ groups"}, {"frequency_cm-1": 92, "symmetry": "A1", "area_percent_of_strongest": 3, "kinetic_energy_and_motion": "F 63%, As 37%; shifts AsF₆ groups"}, {"frequency_cm-1": 93, "symmetry": "E", "area_percent_of_strongest": "<1", "kinetic_energy_and_motion": "F 94%; turns AsF₆ groups"}, {"frequency_cm-1": 96, "symmetry": "E", "area_percent_of_strongest": "<1", "kinetic_energy_and_motion": "F 92%; turns AsF₆ groups"}, {"frequency_cm-1": 106, "symmetry": "E", "area_percent_of_strongest": "<1", "kinetic_energy_and_motion": "F 87%; turns AsF₆ groups"}, {"frequency_cm-1": 190, "symmetry": "E", "area_percent_of_strongest": 1, "kinetic_energy_and_motion": "Ca 54%, F 45%"}, {"frequency_cm-1": 206, "symmetry": "E", "area_percent_of_strongest": "<1", "kinetic_energy_and_motion": "Ca 62%, F 33%"}, {"frequency_cm-1": 215, "symmetry": "B1", "area_percent_of_strongest": "<1", "kinetic_energy_and_motion": "Ca 68%, F 31%"}, {"frequency_cm-1": 217, "symmetry": "B2", "area_percent_of_strongest": "<1", "kinetic_energy_and_motion": "Ca 70%, F 30%"}, {"frequency_cm-1": 223, "symmetry": "B1", "area_percent_of_strongest": "<1", "kinetic_energy_and_motion": "F 100%; bends AsF₆ groups"}, {"frequency_cm-1": 225, "symmetry": "B2", "area_percent_of_strongest": "<1", "kinetic_energy_and_motion": "F 89%; bends AsF₆ groups"}, {"frequency_cm-1": 227, "symmetry": "A1", "area_percent_of_strongest": "<1", "kinetic_energy_and_motion": "F 100%; bends AsF₆ groups"}, {"frequency_cm-1": 251, "symmetry": "E", "area_percent_of_strongest": "<1", "kinetic_energy_and_motion": "F 90%; bends AsF₆ groups"}, {"frequency_cm-1": 253, "symmetry": "B2", "area_percent_of_strongest": "<1", "kinetic_energy_and_motion": "F 94%; bends AsF₆ groups"}, {"frequency_cm-1": 261, "symmetry": "A1", "area_percent_of_strongest": "<1", "kinetic_energy_and_motion": "F 100%; bends AsF₆ groups"}, {"frequency_cm-1": 265, "symmetry": "B1", "area_percent_of_strongest": "<1", "kinetic_energy_and_motion": "F 85%; bends AsF₆ groups"}, {"frequency_cm-1": 265, "symmetry": "E", "area_percent_of_strongest": "<1", "kinetic_energy_and_motion": "F 84%, Ca 15%; bends AsF₆ groups"}, {"frequency_cm-1": 343, "symmetry": "E", "area_percent_of_strongest": "<1", "kinetic_energy_and_motion": "F 99%; bends AsF₆ groups"}, {"frequency_cm-1": 347, "symmetry": "B2", "area_percent_of_strongest": 8, "kinetic_energy_and_motion": "F 99%; bends AsF₆ groups"}, {"frequency_cm-1": 350, "symmetry": "A1", "area_percent_of_strongest": 1, "kinetic_energy_and_motion": "F 100%; bends AsF₆ groups"}, {"frequency_cm-1": 353, "symmetry": "E", "area_percent_of_strongest": 10, "kinetic_energy_and_motion": "F 97%; bends AsF₆ groups"}, {"frequency_cm-1": 354, "symmetry": "B1", "area_percent_of_strongest": 3, "kinetic_energy_and_motion": "F 100%; bends AsF₆ groups"}, {"frequency_cm-1": 366, "symmetry": "B2", "area_percent_of_strongest": "<1", "kinetic_energy_and_motion": "F 71%, As 26%; bends AsF₆ groups"}, {"frequency_cm-1": 367, "symmetry": "A1", "area_percent_of_strongest": 2, "kinetic_energy_and_motion": "F 79%, As 21%; bends AsF₆ groups"}, {"frequency_cm-1": 377, "symmetry": "E", "area_percent_of_strongest": "<1", "kinetic_energy_and_motion": "F 63%, As 36%; bends AsF₆ groups"}, {"frequency_cm-1": 385, "symmetry": "B1", "area_percent_of_strongest": "<1", "kinetic_energy_and_motion": "F 87%; bends AsF₆ groups"}, {"frequency_cm-1": 392, "symmetry": "E", "area_percent_of_strongest": "<1", "kinetic_energy_and_motion": "F 75%, As 24%; bends AsF₆ groups"}, {"frequency_cm-1": 403, "symmetry": "B2", "area_percent_of_strongest": "<1", "kinetic_energy_and_motion": "F 91%; bends AsF₆ groups"}, {"frequency_cm-1": 405, "symmetry": "A1", "area_percent_of_strongest": 10, "kinetic_energy_and_motion": "F 89%; bends AsF₆ groups"}, {"frequency_cm-1": 406, "symmetry": "E", "area_percent_of_strongest": "<1", "kinetic_energy_and_motion": "F 63%, As 30%; bends AsF₆ groups"}, {"frequency_cm-1": 409, "symmetry": "B1", "area_percent_of_strongest": "<1", "kinetic_energy_and_motion": "F 80%, As 19%; bends AsF₆ groups"}, {"frequency_cm-1": 416, "symmetry": "E", "area_percent_of_strongest": "<1", "kinetic_energy_and_motion": "F 62%, As 29%; bends AsF₆ groups"}, {"frequency_cm-1": 543, "symmetry": "B2", "area_percent_of_strongest": "<1", "kinetic_energy_and_motion": "F 99%; stretches As–F antisymmetrically"}, {"frequency_cm-1": 545, "symmetry": "B1", "area_percent_of_strongest": 13, "kinetic_energy_and_motion": "F 99%; stretches As–F antisymmetrically"}, {"frequency_cm-1": 545, "symmetry": "A1", "area_percent_of_strongest": 5, "kinetic_energy_and_motion": "F 100%; stretches As–F antisymmetrically"}, {"frequency_cm-1": 550, "symmetry": "E", "area_percent_of_strongest": 5, "kinetic_energy_and_motion": "F 96%; stretches As–F antisymmetrically"}, {"frequency_cm-1": 555, "symmetry": "E", "area_percent_of_strongest": "<1", "kinetic_energy_and_motion": "F 96%; stretches As–F antisymmetrically"}, {"frequency_cm-1": 614, "symmetry": "E", "area_percent_of_strongest": "<1", "kinetic_energy_and_motion": "F 77%, As 23%; stretches As–F antisymmetrically"}, {"frequency_cm-1": 624, "symmetry": "E", "area_percent_of_strongest": 1, "kinetic_energy_and_motion": "F 72%, As 27%; stretches As–F antisymmetrically"}, {"frequency_cm-1": 650, "symmetry": "B2", "area_percent_of_strongest": "<1", "kinetic_energy_and_motion": "F 92%; stretches As–F"}, {"frequency_cm-1": 656, "symmetry": "B1", "area_percent_of_strongest": "<1", "kinetic_energy_and_motion": "F 94%; stretches As–F"}, {"frequency_cm-1": 658, "symmetry": "A1", "area_percent_of_strongest": 100, "kinetic_energy_and_motion": "F 94%; stretches As–F"}, {"frequency_cm-1": 740, "symmetry": "B2", "area_percent_of_strongest": "<1", "kinetic_energy_and_motion": "F 80%, As 20%; stretches As–F antisymmetrically"}, {"frequency_cm-1": 744, "symmetry": "E", "area_percent_of_strongest": "<1", "kinetic_energy_and_motion": "F 72%, As 27%; stretches As–F antisymmetrically"}, {"frequency_cm-1": 749, "symmetry": "A1", "area_percent_of_strongest": 28, "kinetic_energy_and_motion": "F 78%, As 22%; stretches As–F antisymmetrically"}, {"frequency_cm-1": 750, "symmetry": "E", "area_percent_of_strongest": 3, "kinetic_energy_and_motion": "F 73%, As 27%; stretches As–F antisymmetrically"}, {"frequency_cm-1": 761, "symmetry": "B1", "area_percent_of_strongest": "<1", "kinetic_energy_and_motion": "F 74%, As 25%; stretches As–F antisymmetrically"}], "optical_modes_by_where_symmetry_allows_them": {"Raman": "10A1 + 11B1", "Raman and infrared": "10B2 + 23E", "neither Raman nor infrared": "10A2"}, "mean_electronic_permittivity": 1.82}, "ground_state": {"method": "r²SCAN", "program": "dft", "energy_above_hull_meV_per_atom": 0, "magnetic_order": "none"}, "notes_on_the_results": {"notes": ["Its lines under 50 cm⁻¹ aren't counted among the strongest, in the shares or in the efficiencies. They lie close to the laser's own line, and their areas go nearly as the inverse square of an unsure frequency. As calculated, and in percent of the strongest line above 50 cm⁻¹, those areas are 5 at 29 and under 1 at 38 cm⁻¹.", "In the vibration at 658 cm⁻¹, with the largest move of an atom taken as 0.1 Å, the first-order changes of length include +0.01 to +0.12 Å for As–F (1.69 to 1.77 Å long, and changing most at 1.76) and −0.07 to −0.03 Å for Ca–F (2.30 to 2.42 Å long, and changing most at 2.30).", "For the three strongest lines above 50 cm⁻¹, the sites with at least 15% of the kinetic energy are: F1 (57%) and F3 (32%) in the A1 line at 658 cm⁻¹; F2 (75%) and As (22%) in the A1 line at 749 cm⁻¹; F3 (73%) and F1 (22%) in the B1 line at 545 cm⁻¹. An element's sites are numbered in the structure's order.", "Polar modes are given at their transverse frequencies, with only the Raman area that is scattered within about 15 cm⁻¹ of those. Their longitudinal and oblique waves scatter at other frequencies, up to 773 cm⁻¹, and are left out of the lines, the total and the shares.", "The remaining notes are on the crystal's structure and ground state.", "Learned potentials relaxed some other structures of this formula and put them higher, and DFT didn't calculate them, so one may still be lower."]}, "run_times": {"this_property": ["r²SCAN DFPT Γ-point phonons, permittivity and Born charges with their ground state (30 atoms, 16 k-points, further k-points of its own for the field's response): 78 s on 16 vCPUs (Intel Xeon).", "r²SCAN DFPT Raman tensors and χ⁽²⁾ with their ground state (30 atoms, 2×2×2 k-mesh, 3×3×3 k-mesh for the density and further k-points of its own for the field's response): 65 s on 16 vCPUs (Intel Xeon).", "Together these used 38 vCPU-minutes."]}}